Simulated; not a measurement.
{"material": "amorphous Si₇₁La₂₁Ti₈ oxide", "family": "silicate, aluminate and oxynitride glasses", "design": {"Al": 0, "Mg": 0, "Sr": 0, "La": 21, "Y": 0, "Sc": 0, "Ta": 0, "Ti": 8, "nitrogen": 0}, "nominal_atomic_percent": {"Si": 24.52, "La": 7.25, "Ti": 2.76, "O": 65.46}, "method": "One small cell of this glass, which a learned potential quenched from the melt. r²SCAN in the DFT code relaxed the atoms without spin, in a cell whose volume the potential had set, and HSE06 was run on the result. A gap lies between a cell's highest filled and lowest empty levels at Γ, so tail and defect states count. The formation energy is from the elements' crystals and O₂ and N₂ molecules, with no correction. The quench is many orders of magnitude faster than any real melt's, and the glass has no hydrogen or pores, so a deposited film may be denser or lighter. This composition may crystallise or unmix when it is really melted.", "check_against_measurements": "None of these values has been checked against measurements.", "atoms_in_the_cell": {"La": 6, "O": 53, "Si": 19, "Ti": 3}, "shows_crystalline_order": false, "formation_energy_ev_per_atom": -3.122, "r2scan_gap_ev": 3.688, "hse06_gap_ev": 5.013, "relaxation": {"converged": true, "steps": 12, "energy_change_ev": -0.189, "largest_force_left_ev_per_angstrom": 0.043}, "structure_from_the_learned_potential": {"cubic_cell_side_angstrom": 10.688, "positions_angstrom": {"La": [[1.619, 4.744, 5.537], [4.26, 1.219, 3.213], [8.963, 4.595, 3.503], [1.652, 3.675, 1.566], [6.357, 8.684, 4.219], [8.635, 1.772, 0.936]], "O": [[10.423, 2.336, 2.387], [7.373, 1.599, 8.625], [9.512, 0.063, 10.448], [0.084, 3.173, 4.744], [6.558, 0.646, 1.629], [1.254, 4.301, 7.944], [2.425, 0.747, 9.761], [3.676, 3.921, 6.167], [8.012, 1.455, 6.094], [2.507, 8.801, 9.752], [7.865, 2.572, 3.687], [8.765, 10.272, 7.902], [4.705, 8.24, 8.428], [4.015, 9.652, 3.543], [7.041, 5.338, 9.372], [8.787, 4.22, 7.887], [1.992, 1.745, 3.578], [7.962, 4.039, 1.036], [3.034, 10.091, 7.533], [7.799, 6.689, 4.375], [9.147, 8.488, 5.693], [9.557, 8.281, 9.419], [7.878, 6.524, 7.037], [10.33, 3.172, 10.305], [6.501, 0.262, 4.302], [5.434, 5.037, 4.562], [0.243, 6.064, 9.361], [2.309, 4.666, 10.419], [9.982, 1.874, 7.782], [2.068, 7.777, 2.828], [3.207, 4.576, 3.142], [0.561, 10.048, 8.497], [6.415, 6.069, 1.094], [5.624, 10.553, 7.515], [4.235, 7.187, 0.143], [8.865, 6.358, 0.331], [6.475, 10.131, 9.957], [2.805, 6.454, 8.605], [6.257, 4.403, 7.001], [4.773, 6.897, 2.838], [0.314, 5.688, 2.675], [0.425, 7.574, 0.795], [1.468, 9.007, 5.241], [10.395, 0.432, 4.328], [3.499, 2.191, 1.085], [4.606, 8.74, 5.817], [6.037, 8.667, 1.511], [10.252, 8.309, 3.168], [4.927, 1.542, 9.532], [5.696, 2.5, 5.193], [4.29, 10.473, 0.717], [3.244, 6.553, 4.87], [10.019, 5.867, 5.482]], "Si": [[9.761, 9.862, 9.146], [10.114, 7.092, 10.325], [5.317, 7.185, 1.311], [6.097, 0.617, 8.873], [5.905, 10.151, 0.792], [2.101, 10.104, 8.872], [3.751, 1.136, 10.601], [3.573, 7.637, 9.42], [8.565, 1.141, 7.551], [0.593, 7.282, 2.384], [7.464, 5.138, 7.809], [8.768, 6.873, 5.689], [4.147, 5.687, 3.799], [4.488, 9.385, 7.28], [1.714, 5.367, 9.134], [0.382, 1.846, 3.829], [7.584, 5.37, 0.225], [7.108, 1.686, 4.795], [5.228, 3.967, 5.814]], "Ti": [[10.475, 9.312, 4.678], [2.954, 8.415, 4.337], [10.297, 3.468, 8.581]]}}, "structure_relaxed_by_dft": {"cubic_cell_side_angstrom": 10.688, "positions_angstrom": {"La": [[1.649, 4.744, 5.619], [4.222, 1.208, 3.211], [8.982, 4.616, 3.566], [1.61, 3.672, 1.545], [6.362, 8.711, 4.233], [8.62, 1.754, 0.991]], "O": [[10.433, 2.287, 2.405], [7.34, 1.615, 8.645], [9.495, 0.112, 10.375], [0.141, 3.194, 4.729], [6.532, 0.572, 1.697], [1.279, 4.302, 8.018], [2.373, 0.709, 9.775], [3.732, 3.947, 6.183], [8.055, 1.6, 6.119], [2.462, 8.757, 9.709], [7.859, 2.562, 3.668], [8.75, 10.305, 7.838], [4.718, 8.262, 8.44], [4.063, 9.612, 3.502], [6.907, 5.313, 9.338], [8.835, 4.292, 8.007], [2.006, 1.678, 3.612], [7.9, 3.993, 0.958], [3.053, 10.086, 7.543], [7.833, 6.728, 4.437], [9.248, 8.468, 5.774], [9.501, 8.319, 9.365], [7.91, 6.535, 7.086], [10.389, 3.241, 10.371], [6.585, 0.241, 4.394], [5.453, 5.016, 4.508], [0.304, 6.165, 9.351], [2.31, 4.785, 10.484], [9.97, 1.888, 7.894], [2.043, 7.764, 2.752], [3.163, 4.518, 3.198], [0.55, 10.035, 8.435], [6.427, 6.068, 1.078], [5.637, 10.56, 7.517], [4.22, 7.168, 0.111], [8.846, 6.289, 0.18], [6.47, 10.144, 9.98], [2.85, 6.437, 8.554], [6.377, 4.376, 6.902], [4.722, 6.846, 2.785], [0.255, 5.721, 2.616], [0.269, 7.684, 0.809], [1.536, 8.969, 5.161], [10.402, 0.442, 4.392], [3.456, 2.148, 1.086], [4.654, 8.737, 5.827], [6.022, 8.631, 1.492], [10.266, 8.33, 3.244], [4.882, 1.498, 9.534], [5.685, 2.489, 5.161], [4.265, 10.439, 0.702], [3.264, 6.547, 4.834], [10.029, 5.836, 5.514]], "Si": [[9.739, 9.896, 9.088], [10.074, 7.132, 10.268], [5.302, 7.16, 1.282], [6.083, 0.612, 8.888], [5.875, 10.128, 0.803], [2.08, 10.084, 8.852], [3.71, 1.097, 10.599], [3.576, 7.631, 9.389], [8.546, 1.2, 7.582], [0.533, 7.308, 2.359], [7.479, 5.142, 7.824], [8.809, 6.874, 5.746], [4.138, 5.638, 3.777], [4.511, 9.392, 7.278], [1.74, 5.409, 9.157], [0.401, 1.834, 3.848], [7.543, 5.33, 0.157], [7.124, 1.705, 4.808], [5.266, 3.972, 5.784]], "Ti": [[10.511, 9.324, 4.735], [2.965, 8.358, 4.217], [10.326, 3.487, 8.663]]}}, "run_times": ["a learned potential's quench at 7 K/ps in LAMMPS, 4 melts to a run, 4 runs (397 to 402 atoms): 3,280 to 4,362 s each on 4 vCPUs (AMD EPYC).", "a learned potential's quench of 6 small cells in LAMMPS (81 atoms): 201 s on 4 vCPUs (AMD EPYC).", "r²SCAN relaxation, 6 runs (81 atoms): 50 to 70 s each on 16 vCPUs (AMD EPYC, Intel Xeon).", "r²SCAN single point, 6 runs (81 atoms): 11 to 20 s each on 16 vCPUs (AMD EPYC, Intel Xeon).", "HSE06 single point, 6 runs (81 atoms): 19 to 30 s each on 16 vCPUs (AMD EPYC)."]}